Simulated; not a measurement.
{"formula": "Zr5CoBi3", "space_group": "P6_3/mcm", "property": "orbital make-up of the electronic states", "method": {"name": "r²SCAN, with Löwdin's projections of the states", "program": "our DFT code", "known_error": "In our tests on 61 crystals, our DFT code and VASP agreed within 0.05 eV on a centre and 1 point on a share nine times in ten, but another choice of orbitals often changes a share by 10 to 60% of itself, and typically moves a centre by 0.1 eV, or by 0.3 for an early metal's d and 0.7 for a metal's p."}, "notes": ["Our DFT code projects the states on free atoms' orbitals, made orthogonal by Löwdin's method, and our own script averages over energy, so counts and shares are approximate.", "A shell's centre is the mean energy of the middle 80% of its filled states, over all its element's atoms, and its marks are the means around their 10% and 90% points. Its count includes its share of the bonds, so a formally empty shell has one too.", "Energies are from the Fermi level, and states are counted down to −12 eV, or −17 for Zr 4d, Bi 6s and Bi 6p. A shell may have gaps between its marks, so its centre is a mean and needn't be a level. Weight in a distant band can pull a mark far out, and the centre too.", "Densities of states are of both spins, and are converged to about 5%, except beside narrow peaks and in dips. Those at the Fermi level are averaged over about 0.1 eV, so beside a steep edge they take in its tail.", "The rest of the states lies in shells that aren't named, such as most elements' outer s, or in no orbital, as between the atoms. Most metals' empty p shells aren't projected on, so their neighbours' counts and shares take in part of that weight.", "These states are calculated without spin–orbit coupling, which would split Bi 6p.", "The remaining notes are on the crystal's structure and ground state.", "r²SCAN can give a metal moments that are too large, or that the real one lacks, and can choose the wrong order."], "caution": "The crystal's structure or ground state is in some doubt; see the notes after the results.", "structure": {"cell": {"a": 8.796, "c": 5.89}, "sites": [["Zr", "4d", "1/3", "2/3", 0], ["Zr", "6g", 0.2442, 0, 0.25], ["Co", "2b", 0, 0, 0], ["Bi", "6g", 0.6074, 0, 0.25]], "relaxed_in": "r²SCAN", "starting_structure": "a guess, made by putting other elements into another crystal's structure, and relaxing or resizing it with learned potentials"}, "values": {"filled_shells": {"Zr 4d": {"electrons_per_atom": 3.3, "centre_eV": -1.97, "lower_mark_eV": -5.1, "upper_mark_eV": -0.3}, "Co 3d": {"electrons_per_atom": 7.8, "centre_eV": -2.21, "lower_mark_eV": -3.4, "upper_mark_eV": -0.8}, "Bi 6s": {"electrons_per_atom": 1.6, "centre_eV": -11.83, "lower_mark_eV": -12.6, "upper_mark_eV": -9.5}, "Bi 6p": {"electrons_per_atom": 3.5, "centre_eV": -3.65, "lower_mark_eV": -5.3, "upper_mark_eV": -1.8}}, "states_at_the_fermi_level_per_eV_per_atom": 0.64, "mean_states_per_eV_per_atom_in_ranges_from_the_fermi_level": {"−1.5 to 0 eV": 0.78, "−0.3 to 0 eV": 0.71, "0 to 0.3 eV": 0.63, "0 to 1.5 eV": 0.64}, "shares_at_the_fermi_level_percent": {"Zr 4d": 69, "Co 3d": 13, "Bi 6p": 8, "Bi 6s": 1, "the rest": 9}, "states_at_the_fermi_level_per_eV_per_atom_of_its_element": {"Zr 4d": 0.8, "Co 3d": 0.78, "Bi 6s": 0.016, "Bi 6p": 0.15}}, "ground_state": {"method": "r²SCAN", "program": "our DFT code", "energy_above_hull_meV_per_atom": 0, "magnetic_order": "antiferromagnetic", "kind_of_order_is_decided_in_this_method": false}, "notes_on_the_results": {"notes": ["Within 1.5 eV of the Fermi level the density of states, per eV and atom and averaged over about 0.1 eV, is highest (1.01) at the upper end of that range. Within 1.5 eV of the Fermi level it is lowest (0.41) at +0.45 eV.", "The remaining notes are on the crystal's structure and ground state.", "The magnetic order is undecided, since the lowest states are too close to rank with confidence."]}, "run_times": {"this_property": ["Our DFT code, r²SCAN single point with density of states (36 atoms, 72 k-points, 440-point k-mesh for the density of states, spin-polarised): 6.6 min on 16 vCPUs (AMD EPYC)."]}}